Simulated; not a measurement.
{"material": "R-3m KTbS₂(10-14) on I-42d CuAlTe₂(110)", "family": "junctions of semiconductors and insulators", "design": {"substrate": "CuAlTe2", "film": "KTbS2", "fit": 1}, "method": "One abrupt interface between two stoichiometric slabs in vacuum, at 0 K, with the film strained to the substrate. Indices are on the axes of each space group's standard setting. Each crystal was relaxed beforehand in r²SCAN+rVV10 in VASP. The learned potential PET-MAD ranked its faces and endings, and with D3 chose the arrangement, and but for magnetic metals and some other magnets set the film's thinning and inner displacements and each slab's far face, which DFT holds as they are. r²SCAN+rVV10 in our DFT code (PAW, 480 eV, dipole correction) relaxed up to 6 Å on each side of the interface, and the same atoms of each slab alone, for up to three pairs of endings. The values are those of the pair with the highest work of separation less the cost of its two cuts, which is the potential's less what the bare slabs gain in DFT. Band edges are those of the unstrained bulk crystals in HSE06, plus any spin–orbit shift from r²SCAN in VASP, lined up by the atoms' potentials in each slab's middle, and followed to the interface along any field there.", "check_against_measurements": {"summary": "The valence offsets were compared with published measurements on 103 pairs, whatever face was measured, and the conduction offsets on 40, many of them derived from measured gaps. They were 0.91 and 0.93 eV off (root mean square). Half of the valence offsets were within 0.38 eV, but 19 missed by over 1 eV, and the worst by 3.9 eV. Sorted afterwards, those with a face that is said to be made neutral by a partly filled plane, or with a warning of a field, did no better than predicting no change, and those with a gap of over 6 eV were about 1.2 eV off. The work and the dipole are unchecked. About a fifth of the library was added after this comparison: most of its magnets, ordered alloys and semimetals, every crystal of over 24 atoms, and those with Pr, Nd or a noble gas.", "properties": {"valence offset": {"bar": "missed, with a mean error in a change of 0.92 eV, against a bar of 0.35 and 1.76 for predicting no change", "least_change_taken_as_resolved": "0.95 eV"}, "conduction offset": {"bar": "missed, with a mean error in a change of 0.70 eV, against a bar of 0.35 and 1.42 for predicting no change", "least_change_taken_as_resolved": "0.95 eV"}}}, "known_limit": "Where our DFT code holds a lanthanide's 4f shell in the core, it uses pslibrary's PAW files with an added f projector. That projector was set by agreement with VASP, so a repeat in VASP isn't wholly independent. Our DFT code often warns that a k-mesh, which is shifted off Γ, lacks the crystal's symmetry. For 107 bulk crystals with that warning, the HSE06 gaps were within 0.1 eV of VASP's. Its effect on the slabs is untested.", "warnings": ["The 4f electrons of Tb are held in the core, as for a trivalent atom, by pslibrary's PAW files with an added f projector that was set by agreement with VASP.", "Nothing tests how far the two crystals would react in time, or whether this interface could be grown. Other faces, endings or oxygen contents can give very different values."], "caution": "Some of these results are doubtful; see the notes after them.", "substrate": {"formula": "CuAlTe2", "space_group": "I-42d", "lattice_lengths_A": [6.017, 6.017, 11.96], "face": "(110)", "cells_in_the_ending": 1, "outer_planes_before_relaxing": "CuAlTe₂, CuAlTe₂ at 2.2 Å", "on_the_relaxed_bare_face": "each element's outermost atom lies at a depth of 0.0 Å for Te, 1.0 Å for Cu and 1.1 Å for Al", "hse06_gap_eV": 2.11, "r2scan_rvv10_gap_without_spin_orbit_coupling_eV": 1.69, "spin_orbit_coupling_included": true, "bare_ionisation_energy_eV": 5.32, "bare_electron_affinity_eV": 3.21}, "film": {"formula": "KTbS2", "space_group": "R-3m", "lattice_lengths_A": [4.038, 4.038, 21.829], "face": "(10-14)", "cells_in_the_ending": 1, "outer_planes_before_relaxing": "KTbS, S at 0.4 Å, KTbS at 3.1 Å", "on_the_relaxed_bare_face": "each element's outermost atom lies at a depth of 0.0 Å for K, 0.0 Å for S and 0.4 Å for Tb", "note": "The lattice lengths are the unstrained crystal's, and the bare levels the strained film's.", "hse06_gap_eV": 3.14, "r2scan_rvv10_gap_without_spin_orbit_coupling_eV": 2.6, "spin_orbit_coupling_included": true, "bare_ionisation_energy_eV": 5.32, "bare_electron_affinity_eV": 2.18}, "fit": "3 cells of KTbS₂(10-14) on 2 of CuAlTe₂(110), with [20-2-1] along [1-10], in 101.8 Å² and 156 atoms; the film is strained by −1.3% and −1.5% in the plane and +0.8% along its normal", "values": {"valence_offset_eV": -1.02, "conduction_offset_eV": 0.01, "work_of_separation_J_per_m2": 0.47, "shortest_distance_across_A": 2.27, "interface_dipole_eV": -1.02, "alignment": "between types I and II, as the two conduction edges are nearly level"}, "standard_errors": {}, "definitions": {"valence_offset_eV": "The film's valence edge less the substrate's.", "conduction_offset_eV": "The film's conduction edge less the substrate's.", "work_of_separation_J_per_m2": "The energy to part the interface into two relaxed slabs, with the film still strained.", "shortest_distance_across_A": "The shortest distance between an atom of the substrate and one of the film.", "interface_dipole_eV": "How far joining raises the film's levels against the substrate's, from where a common vacuum level puts them."}, "search": ["the learned potential PET-MAD, with D3's dispersion, relaxed 32 placings, and has a work of separation of 0.47 J/m² for this one", "CuAlTe₂ ends, before relaxing and in one cell of its face, in CuAlTe₂, CuAlTe₂ at 2.2 Å", "KTbS₂ ends, before relaxing and in one cell of its face, in KTbS, S at 0.4 Å, KTbS at 3.1 Å", "the potential has no spin, and was given Y in place of Tb"], "other_endings": [], "bonding": "shortest distance across 2.27 Å (S–Al, the film's atom first); contacts within 1.17 times their covalent radii and 0.7 Å of both atoms' shortest: S–Al 1.0 per nm² at 2.27 Å, Tb–Te 2.0 per nm² at 3.17–3.57 Å, K–Te 2.9 per nm² at 3.28–3.55 Å", "structure": {"cell_A": [[4.933, 6.934, 0.0], [-9.745, 6.934, 0.0], [0.0, 0.0, 51.84]], "symbols": "Te Cu Al Te Te Cu Al Te Te Cu Al Te Te Cu Al Te Te Cu Al Te Te Cu Al Te Te Cu Al Te Te Cu Al Te Te Cu Al Te Te Cu Al Te Te Cu Al Te Te Cu Al Te Te Cu Al Te Te Cu Al Te Te Cu Al Te Te Cu Al Te Te Cu Al Te Te Cu Al Te S K Tb S S K Tb S S K Tb S S K Tb S S K Tb S S K Tb S S K Tb S S K Tb S S K Tb S S K Tb S S K Tb S S K Tb S S K Tb S S K Tb S S K Tb S S K Tb S S K Tb S S K Tb S S K Tb S S K Tb S S K Tb S", "substrate_atoms": 72, "positions_from_the_learned_potential_A": [[2.34, 6.09, 7.0], [-2.81, 7.24, 7.7], [1.87, 3.65, 7.79], [-0.09, 2.57, 6.66], [-1.19, 6.0, 9.18], [-0.84, 3.4, 8.95], [1.24, 7.01, 9.17], [-5.91, 9.62, 9.19], [0.06, 2.6, 11.25], [-7.25, 10.41, 11.24], [-2.42, 6.9, 11.3], [2.44, 6.05, 11.33], [-6.08, 9.5, 13.38], [1.26, 6.93, 13.41], [-1.2, 3.47, 13.41], [-1.17, 6.1, 13.45], [2.5, 6.1, 15.5], [-2.41, 6.93, 15.54], [-7.28, 10.4, 15.54], [-0.01, 2.57, 15.58], [-1.21, 6.04, 17.63], [-1.2, 3.47, 17.67], [1.26, 6.93, 17.67], [-6.04, 9.56, 17.71], [0.07, 2.64, 19.73], [-7.21, 10.35, 19.89], [-2.37, 6.95, 19.78], [2.5, 6.01, 19.82], [-6.17, 9.33, 22.02], [1.38, 6.88, 21.96], [-1.16, 3.51, 21.89], [-1.07, 6.13, 21.9], [2.46, 6.1, 24.13], [4.65, 7.13, 23.54], [-7.24, 10.44, 24.23], [-0.01, 2.65, 24.04], [-5.0, 6.09, 7.0], [-0.4, 0.31, 7.7], [-0.53, 10.58, 7.79], [-2.5, 9.5, 6.66], [-3.59, 12.93, 9.18], [-3.25, 10.33, 8.95], [-6.09, 7.01, 9.17], [-3.5, 2.68, 9.19], [-2.35, 9.53, 11.25], [-4.85, 3.47, 11.24], [-4.82, 13.83, 11.3], [-4.9, 6.05, 11.33], [1.26, 9.5, 13.38], [-6.08, 6.93, 13.41], [-3.61, 10.4, 13.41], [-8.51, 6.1, 13.45], [-4.84, 6.1, 15.5], [-9.75, 6.93, 15.54], [0.06, 10.4, 15.54], [-2.41, 9.5, 15.58], [-3.62, 12.97, 17.63], [-3.61, 10.4, 17.67], [-6.08, 6.93, 17.67], [-3.63, 2.63, 17.71], [-2.39, 9.56, 19.76], [0.05, 10.39, 19.87], [0.01, 0.02, 19.78], [-4.83, 6.04, 19.8], [1.34, 9.47, 21.9], [-5.95, 6.57, 22.06], [-3.78, 10.32, 21.88], [-3.55, 12.95, 21.89], [-4.76, 6.23, 24.29], [-2.67, 7.3, 23.42], [-5.32, 4.14, 23.0], [-2.41, 9.74, 24.04], [-4.66, 5.86, 45.18], [-1.63, 6.68, 45.18], [-4.04, 3.29, 44.78], [-1.84, 9.82, 44.8], [-7.35, 5.51, 42.13], [-4.33, 6.32, 42.05], [-1.9, 9.73, 42.05], [-1.34, 7.08, 41.86], [-1.87, 9.77, 39.27], [-3.8, 3.62, 39.08], [-1.34, 7.09, 39.08], [-4.05, 6.72, 38.89], [-4.57, 9.41, 36.31], [-1.57, 10.2, 36.12], [-4.04, 6.73, 36.12], [-3.5, 4.05, 35.92], [-4.02, 6.74, 33.34], [-1.02, 7.53, 33.15], [-3.49, 4.06, 33.15], [-1.27, 10.62, 32.96], [-6.74, 6.41, 30.38], [-3.73, 7.16, 30.22], [-1.24, 10.67, 30.2], [-0.72, 7.97, 30.12], [-1.21, 10.63, 27.48], [-3.12, 4.49, 26.85], [-0.76, 7.89, 27.47], [-3.4, 7.67, 27.2], [-7.91, 8.17, 45.18], [-4.87, 8.99, 45.18], [-7.29, 5.6, 44.78], [-5.09, 12.13, 44.8], [-0.85, 0.89, 42.13], [-7.58, 8.63, 42.05], [-5.15, 12.04, 42.05], [-4.59, 9.39, 41.86], [-5.12, 12.08, 39.27], [-7.05, 5.93, 39.08], [-4.58, 9.4, 39.08], [-7.3, 9.03, 38.89], [1.93, 4.79, 36.31], [-4.82, 12.51, 36.12], [-7.29, 9.04, 36.12], [-6.75, 6.36, 35.92], [-7.27, 9.05, 33.34], [-4.27, 9.84, 33.15], [-6.74, 6.37, 33.15], [-4.52, 12.94, 32.96], [-0.22, 1.77, 30.39], [-6.98, 9.48, 30.16], [-4.51, 12.95, 30.16], [-3.99, 10.27, 29.97], [-4.52, 12.93, 27.42], [-6.46, 6.82, 27.12], [-3.84, 10.27, 27.26], [-6.57, 9.99, 26.36], [-1.41, 3.54, 45.18], [1.62, 4.37, 45.18], [-0.79, 0.98, 44.78], [1.41, 7.51, 44.8], [-4.1, 3.2, 42.13], [-1.08, 4.0, 42.05], [1.35, 7.42, 42.05], [1.9, 4.77, 41.86], [1.38, 7.46, 39.27], [-0.55, 1.31, 39.08], [1.91, 4.78, 39.08], [-0.8, 4.41, 38.89], [-1.32, 7.1, 36.31], [1.68, 7.88, 36.12], [-0.79, 4.42, 36.12], [-0.26, 1.74, 35.92], [-0.78, 4.43, 33.34], [2.22, 5.22, 33.15], [-0.24, 1.75, 33.15], [1.98, 8.31, 32.96], [-3.48, 4.08, 30.39], [-0.48, 4.87, 30.22], [2.01, 8.35, 30.2], [2.54, 5.63, 29.99], [1.94, 8.37, 27.47], [0.03, 2.2, 27.28], [2.47, 5.76, 27.24], [-0.15, 5.33, 27.19]], "relaxed_positions_A": [[2.34, 6.09, 7.0], [-2.81, 7.24, 7.7], [1.87, 3.65, 7.79], [-0.09, 2.57, 6.66], [-1.19, 6.0, 9.18], [-0.84, 3.4, 8.95], [1.24, 7.01, 9.17], [-5.91, 9.62, 9.19], [0.06, 2.6, 11.25], [-7.25, 10.41, 11.24], [-2.42, 6.9, 11.3], [2.44, 6.05, 11.33], [-6.08, 9.5, 13.38], [1.26, 6.93, 13.41], [-1.2, 3.47, 13.41], [-1.17, 6.1, 13.45], [2.5, 6.1, 15.5], [-2.41, 6.93, 15.54], [-7.28, 10.4, 15.54], [-0.01, 2.57, 15.58], [-1.21, 6.04, 17.63], [-1.2, 3.47, 17.67], [1.26, 6.93, 17.67], [-6.04, 9.56, 17.71], [0.06, 2.65, 19.73], [-7.23, 10.35, 19.88], [-2.37, 6.95, 19.79], [2.49, 6.01, 19.83], [-6.18, 9.34, 22.01], [1.36, 6.89, 21.94], [-1.17, 3.5, 21.9], [-1.08, 6.13, 21.91], [2.45, 6.12, 24.11], [4.64, 7.13, 23.52], [-7.25, 10.46, 24.24], [-0.03, 2.64, 24.05], [-5.0, 6.09, 7.0], [-0.4, 0.31, 7.7], [-0.53, 10.58, 7.79], [-2.5, 9.5, 6.66], [-3.59, 12.93, 9.18], [-3.25, 10.33, 8.95], [-6.09, 7.01, 9.17], [-3.5, 2.68, 9.19], [-2.35, 9.53, 11.25], [-4.85, 3.47, 11.24], [-4.82, 13.83, 11.3], [-4.9, 6.05, 11.33], [1.26, 9.5, 13.38], [-6.08, 6.93, 13.41], [-3.61, 10.4, 13.41], [-8.51, 6.1, 13.45], [-4.84, 6.1, 15.5], [-9.75, 6.93, 15.54], [0.06, 10.4, 15.54], [-2.41, 9.5, 15.58], [-3.62, 12.97, 17.63], [-3.61, 10.4, 17.67], [-6.08, 6.93, 17.67], [-3.63, 2.63, 17.71], [-2.39, 9.57, 19.76], [0.06, 10.38, 19.84], [0.01, 0.02, 19.79], [-4.84, 6.03, 19.81], [1.31, 9.48, 21.9], [-5.96, 6.64, 22.05], [-3.77, 10.32, 21.89], [-3.54, 12.95, 21.91], [-4.78, 6.28, 24.29], [-2.67, 7.29, 23.44], [-5.32, 4.17, 23.02], [-2.4, 9.73, 24.06], [-4.66, 5.86, 45.2], [-1.62, 6.68, 45.21], [-4.04, 3.29, 44.81], [-1.84, 9.82, 44.83], [-7.35, 5.52, 42.16], [-4.33, 6.32, 42.08], [-1.9, 9.74, 42.08], [-1.34, 7.08, 41.89], [-1.87, 9.77, 39.3], [-3.8, 3.62, 39.11], [-1.33, 7.09, 39.11], [-4.05, 6.72, 38.92], [-4.57, 9.41, 36.33], [-1.57, 10.2, 36.14], [-4.04, 6.73, 36.14], [-3.5, 4.05, 35.95], [-4.02, 6.74, 33.37], [-1.02, 7.53, 33.18], [-3.49, 4.06, 33.18], [-1.27, 10.63, 32.98], [-6.73, 6.41, 30.39], [-3.73, 7.15, 30.24], [-1.23, 10.68, 30.22], [-0.72, 7.97, 30.13], [-1.2, 10.63, 27.48], [-3.13, 4.48, 26.86], [-0.76, 7.89, 27.48], [-3.41, 7.65, 27.21], [-7.91, 8.17, 45.2], [-4.87, 8.99, 45.21], [-7.29, 5.6, 44.81], [-5.09, 12.13, 44.83], [-0.85, 0.89, 42.16], [-7.58, 8.63, 42.08], [-5.14, 12.05, 42.08], [-4.59, 9.39, 41.89], [-5.12, 12.08, 39.3], [-7.05, 5.94, 39.11], [-4.58, 9.4, 39.11], [-7.3, 9.03, 38.92], [1.93, 4.79, 36.33], [-4.82, 12.51, 36.14], [-7.28, 9.04, 36.14], [-6.75, 6.36, 35.95], [-7.27, 9.06, 33.37], [-4.27, 9.84, 33.18], [-6.74, 6.37, 33.18], [-4.52, 12.94, 32.98], [-0.21, 1.77, 30.4], [-6.98, 9.48, 30.21], [-4.51, 12.95, 30.18], [-3.99, 10.26, 29.97], [-4.51, 12.93, 27.43], [-6.47, 6.82, 27.15], [-3.84, 10.27, 27.28], [-6.58, 9.98, 26.35], [-1.41, 3.55, 45.2], [1.62, 4.37, 45.21], [-0.79, 0.98, 44.81], [1.41, 7.51, 44.83], [-4.1, 3.2, 42.16], [-1.08, 4.01, 42.08], [1.35, 7.43, 42.08], [1.91, 4.77, 41.89], [1.38, 7.46, 39.3], [-0.55, 1.31, 39.11], [1.91, 4.78, 39.11], [-0.8, 4.41, 38.92], [-1.32, 7.1, 36.33], [1.68, 7.89, 36.14], [-0.79, 4.42, 36.14], [-0.25, 1.74, 35.95], [-0.77, 4.43, 33.37], [2.23, 5.22, 33.18], [-0.24, 1.75, 33.18], [1.98, 8.32, 32.98], [-3.47, 4.08, 30.4], [-0.49, 4.86, 30.24], [2.01, 8.35, 30.22], [2.53, 5.63, 30.0], [1.95, 8.37, 27.47], [0.04, 2.19, 27.31], [2.47, 5.76, 27.26], [-0.15, 5.32, 27.19]], "largest_force_eV_per_A": 0.055}, "notes_on_the_results": {"warnings": ["The joined cell has rearranged, moving an atom of Al in CuAlTe₂ by 1.3 Å, and another search could end elsewhere."]}, "run_times": ["structure search with the learned potential PET-MAD and D3 (156 atoms): 331 s on 16 vCPUs (AMD EPYC).", "r²SCAN+rVV10 potentials and edges of a bulk crystal in our DFT code, 2 runs (4 to 8 atoms): 4 to 8 s each on 16 vCPUs (AMD EPYC).", "HSE06 band edges of a bulk crystal in our DFT code (8 atoms): 17 s on 16 vCPUs (AMD EPYC).", "HSE06 band edges of a bulk crystal in our DFT code (4 atoms): 38 s on 16 vCPUs (Intel Xeon).", "r²SCAN+rVV10 relaxation of a slab in our DFT code, 3 runs (72 to 156 atoms): 64 to 432 s each on 16 vCPUs (AMD EPYC, Intel Xeon).", "r²SCAN+rVV10 single point of a slab in our DFT code, 3 runs (72 to 156 atoms): 56 to 456 s each on 16 vCPUs (AMD EPYC, Intel Xeon)."]}